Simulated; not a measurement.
{"property": "local vibrational modes of a defect", "host": "4H-SiC", "formula": "SiC", "defect": "Be on a site of Si", "symbol": "Be_Si", "charge": "-1", "space_group_of_the_host": "P6_3mc", "series": ["Local modes of an atom on a site of Si in 4H-SiC", "Local modes of Be_Si in 4H-SiC, by charge", "Local modes of Be_Si(-1) across hosts"], "method": "Every value is calculated by DFT, and not measured, in the plane-wave PAW program VASP 6.6.1, and is in the meta-GGA r²SCAN unless it's under another method's name. The cell has 96 sites, on the lattice of r²SCAN in our DFT code, with one mean-value k-point, a cutoff of 500 eV and the PAW files Be, C_GW_new and Si. Its charge has a uniform background, and its forces no correction for that. Each run began with a rough one in PBEsol, from neutral atoms, whose mismatch in charge can set off a BRMIX warning there. The form and spin that it starts from were the lowest at this charge in HSE06, in a search of many sites, shapes and spins in our DFT code, on an earlier build, in which this charge is stable for some Fermi levels. That leaves out states whose carrier spreads into the host's bands. Such a search misses a lower form in about 4% of cases. r²SCAN relaxed that start, and moved the light atom (Be#1) by ±0.02 Å along three axes. The other force constants began as the perfect supercell's in r²SCAN, with guessed springs for new bonds. Those that a local mode needs were then calculated, by further moves along it, until at least 95% of it lay along calculated moves. That analysis is by our own code. To compare methods, the screened hybrid HSE06 and the GGAs PBEsol and RPBE were each set to relax the defect in that cell, and to move it there along the highest of those modes, up to three (only the highest of a degenerate set), allowing for a small change in their shape. All keep that one lattice. Each method's own would change its values. There is no dispersion term, spin–orbit coupling, temperature or zero-point expansion of the lattice.", "lab_check": "For modes of heavier atoms, r²SCAN passed a check against 45 measured lines in semiconductors, with none in an oxide. It found no mode for one. Its harmonic values of the rest were 2.0% off on average and 9% at worst, and its changes between defects in one host were 8% off, with the right sign in 269 of the 270 that were over 3%. HSE06 was about 2% off, and PBEsol and RPBE 3 to 4% too low. Over both H and heavier atoms, 45 isotope shifts were 4.6% off. Most of the measured lines were read in abstracts, reviews and tables, and no mode in a gap of the host's bands was among them.", "known_error": "In 95 defects in oxides, nitrides and other crystals with wide gaps, a cell of about twice this size changed local modes by 0.5% on average and 2.6% at most, but for one that relaxed otherwise. A 2×2×2 k-mesh changed those of about 120 defects by 0.2% on average and 3% at most. Harder PAW files at 950 eV changed 115 defects' modes by 0.5% on average and 7% at most. Moving every atom changed three defects' by at most 0.2%. A mode near a band's edge can count as local in one cell and not in another, and one can be missed if it's weakly localised, above all in a gap, or if it lies mostly on a displaced neighbour. Under 1,000 cm⁻¹ HSE06's values, which come from its forces, are now and then rough. ", "definitions": "A local mode here lies outside the perfect crystal's phonon bands (over 1% above their top, or in a gap and 2.5% clear of them), and has at least 30% of its kinetic energy on the light atoms and their neighbours. The defect's other atoms may have modes of their own, which are given apart, and only where they were calculated and lie over 2% above the bands. The point group is that of the atoms within about 3 Å of the defect, to 0.05 Å. Modes that it makes degenerate are given as one, at their mean, since the cell's shape and its k-points can split them, and can lower the point group too. Wavenumbers are harmonic unless they're called anharmonic, and are for each element's commonest isotope. Whether a mode shows in infrared absorption or Raman scattering isn't calculated. A light atom's force constants and own wavenumbers are with every other atom held, along its three principal axes, and aren't lines of a spectrum. Its quartiles are those of the wavenumbers among which its kinetic energy along that axis is shared once all atoms move. Inside the host's bands these are rough, since they rest mostly on the perfect crystal's force constants, and are no sharp lines. A small v is a vacancy.", "notes": ["PBEsol has no values, as by our test it relaxed to another structure, or put the unpaired electrons elsewhere.", "RPBE has no values, as by our test it relaxed to another structure, or put the unpaired electrons elsewhere."], "structure_in_r²SCAN": {"shape": "One Be lies on a 4-fold site of Si, with 4 C at 1.83 to 2.24 Å.", "point_group": "Cs", "atoms_Å": {"Be#1": "0.000 0.000 0.000", "C#2": "-1.538 0.686 -0.707", "C#3": "1.548 0.682 -0.710", "C#4": "0.004 -0.197 1.824", "C#5": "0.007 -2.104 -0.754"}, "largest_force_left_eV/Å": 0.009}, "electrons_in_r²SCAN": {"net_spin_μB": 1, "moments_in_the_atoms'_spheres_μB": {"C#5": 0.32}, "least_gap_within_one_spin_at_the_k_point_eV": 0.88, "energies_of_other_net_spins_above_it_unrelaxed_eV": {"3 μB": 3.09}}, "top_of_the_host's_phonon_bands_in_r²SCAN": "956 cm⁻¹, from the force constants of a perfect cell of 160 sites. Those lack the long-range field of the longest longitudinal optical waves, which may lie higher, or in a gap. Without that field a gap among the optical bands can also close, and a mode in it then isn't listed.", "local_modes": [{"r²SCAN_wavenumber_cm⁻¹": 710, "degeneracy": 1, "lies": "in the gap between the host's phonon bands, from 627 to 740 cm⁻¹", "shares_of_its_kinetic_energy": {"C#4": 0.34, "Be#1": 0.31, "C#2": 0.17}, "moves_for_a_longest_of_1": {"Be#1": "-0.47 0.29 -0.83", "C#2": "0.49 -0.41 0.11", "C#3": "-0.03 0.04 -0.08", "C#4": "-0.04 0.11 0.91"}, "changes_of_bonds_with_those_moves": {"Be#1–C#2": -1.44, "Be#1–C#4": 1.75}, "direction_of_Be#1's_move": "34° from the c axis", "by_method_cm⁻¹": {"r²SCAN": 710, "HSE06": 728}, "methods'_range_as_%_of_their_mean": 2.5}, {"r²SCAN_wavenumber_cm⁻¹": 705, "degeneracy": 1, "lies": "in the gap between the host's phonon bands, from 627 to 740 cm⁻¹", "motion": "It mainly stretches C#2–Be#1.", "shares_of_its_kinetic_energy": {"C#2": 0.36, "C#4": 0.22, "Be#1": 0.14}, "moves_for_a_longest_of_1": {"Be#1": "0.68 -0.08 -0.18", "C#2": "-0.76 0.60 -0.26", "C#3": "0.03 -0.04 -0.02", "C#4": "0.06 0.05 0.77", "C#5": "-0.01 -0.12 -0.02"}, "changes_of_bonds_with_those_moves": {"Be#1–C#2": 1.49, "Be#1–C#3": -0.59, "Be#1–C#4": 0.93}, "by_method_cm⁻¹": {"r²SCAN": 705, "HSE06": 722}, "methods'_range_as_%_of_their_mean": 2.4}, {"r²SCAN_wavenumber_cm⁻¹": 695, "degeneracy": 1, "lies": "in the gap between the host's phonon bands, from 627 to 740 cm⁻¹", "motion": "It mainly stretches C#3–Be#1.", "shares_of_its_kinetic_energy": {"C#3": 0.56, "Be#1": 0.2}, "moves_for_a_longest_of_1": {"Be#1": "-0.58 -0.17 0.33", "C#2": "-0.09 0.04 0.00", "C#3": "0.75 0.61 -0.25", "C#4": "-0.06 0.00 0.03", "C#5": "0.02 -0.08 -0.04"}, "changes_of_bonds_with_those_moves": {"Be#1–C#2": -0.2, "Be#1–C#3": 1.64, "Be#1–C#4": -0.32}, "direction_of_Be#1's_move": "61° from the c axis", "isotopes_in_r²SCAN": [{"change": "¹³C in place of ¹²C at C#3", "wavenumber_cm⁻¹": 680, "shift_cm⁻¹": -15.2}], "by_method_cm⁻¹": {"r²SCAN": 695, "HSE06": 708}, "methods'_range_as_%_of_their_mean": 1.8}], "light_atoms_in_r²SCAN": [{"atom": "Be#1", "neighbours_Å": {"C#2": 1.827, "C#3": 1.834, "C#4": 1.834, "C#5": 2.236}, "principal_axes": [{"axis": "-0.78 0.23 -0.59", "force_constant_eV/Å²": 12.2, "own_wavenumber_cm⁻¹": 608, "quartiles_cm⁻¹": [490, 600, 710]}, {"axis": "-0.63 -0.21 0.75", "force_constant_eV/Å²": 11.7, "own_wavenumber_cm⁻¹": 594, "quartiles_cm⁻¹": [490, 590, 700]}, {"axis": "0.05 0.95 0.31", "force_constant_eV/Å²": 5.61, "own_wavenumber_cm⁻¹": 411, "quartiles_cm⁻¹": [340, 390, 440]}]}], "bonds_by_method_Å": {"mean from Be#1 to C#2, C#3 and C#4": {"r²SCAN": 1.832, "HSE06": 1.827}}, "host_crystal": {"primitive_cell_Å": ["3.0779 0.0000 0.0000", "-1.5390 2.6655 0.0000", "0.0000 0.0000 10.0772"], "supercell_matrices": {"96 sites": [[4, 2, 0], [-2, 2, 0], [1, 2, 1]]}}, "run_times": ["r²SCAN relaxation, force constants and local modes, in VASP, in the small cell (96 atoms): 2,931 s on 16 vCPUs (AMD EPYC).", "HSE06 relaxation and displacements, in VASP, in the small cell (96 atoms): 2,570 s on 32 vCPUs (AMD EPYC).", "PBEsol relaxation and displacements, in VASP, in the small cell (96 atoms): 1,005 s on 16 vCPUs (AMD EPYC).", "RPBE relaxation and displacements, in VASP, in the small cell (96 atoms): 811 s on 16 vCPUs (AMD EPYC).", "r²SCAN single point at another spin, in VASP, in the small cell (96 atoms): 104 s on 16 vCPUs (Intel Xeon)."]}